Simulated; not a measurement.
{"step": "CH4* → CH3* + H*", "face": "CsCl-type RuSi(110)", "method": "r²SCAN+rVV10 single points in two plane-wave PAW programs, our DFT code and VASP 6.6.1 (at 600 eV, mostly on its GW or hard potentials, with real-space projectors and from a rough start in RPBE), on a saddle and the minima on its two sides, as rev-vdW-DF2 made them from a learned potential's path. They share the slab of 64 atoms, the k-mesh and the smearing. Both values are without spin, so that they can be compared. rev-vdW-DF2 found no moment at the saddle, though r²SCAN may have a lower, magnetic state. The minima needn't be the lowest states of the reactants and products, and a star marks what is adsorbed. This tests the programs, and says nothing of the functional's own error.", "bonded": {"before": "no bond to the slab", "top": "C to 1 Ru; H to 1 Ru", "after": "C to 1 Ru; H to 1 Ru"}, "top_above_the_minimum_before_it_eV": {"our DFT code": 1.008, "VASP": 1.005, "difference": "0.003 eV, 0.3% of their mean size"}, "top_above_the_minimum_after_it_eV": {"our DFT code": 0.117, "VASP": 0.115, "difference": "0.002 eV, 1.7% of their mean size"}, "run_times": ["r²SCAN+rVV10 single point on a slab in our DFT code, with a search for lower electronic states, 3 runs (69 atoms): 120 to 136 s each on 16 vCPUs (AMD EPYC)."]}